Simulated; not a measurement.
{"interface": "coincidence interface of Ru(0001) with N-terminated TiN(111)", "series": ["Clean interfaces of Ru(0001) with liners and caps", "Clean interfaces of conductors with N-terminated TiN(111)"], "method": "Plane-wave PAW r²SCAN in our DFT code, at 0 K, with a smooth cutoff centred on 510 eV. The cell is a superlattice of 187 atoms and 101 Å², with no vacuum. The wire, Ru, has its own lattice, and its partner is strained to fit. The atoms and the period were relaxed with 3×3 k-points in the plane and 0.25 eV of Gaussian smearing. The works are from single points with 4×4 k-points and 0.2 eV, extrapolated to no smearing, each with a search for lower electronic states, magnetic ones included. The superlattice's k-points are staggered along z on purpose, for which our DFT code can warn of an asymmetric mesh. A parted cell has 13 Å of vacuum and a dipole correction, and was shaken and relaxed, with the atoms at the superlattice's second interface held. No reconstruction of a bare face was searched for. r²SCAN+rVV10, PBEsol and RPBE are single points on those structures, scaled to their own volumes of Ru.", "search": "The learned potentials PET-MAD-XS and PET-MAD proposed forms of a slab, in two independent searches. They made 64 relaxations and 96 short anneals, over translations of one crystal and over the number of Ru atoms at the interface. DFT's low forms then had 12 anneals of 20 ps on another learned potential. The orientation and the partner's termination were chosen, and not searched. The interface was kept sharp, so mixing and reaction weren't tried. r²SCAN relaxed 16 of the forms. The lowest (on the finer mesh, where several were close), or a more symmetric one within 0.03 eV of it, was closed into the superlattice, whose second interface is as cut. That was relaxed again when shaken, and with the potential's likeliest vacancies and extra Ru atoms. Nothing there was over 0.05 eV lower.", "known_errors": "On the same structures of nine interfaces with small repeats and no magnetic metal, two of them with compound wires, VASP's r²SCAN (with rVV10 for one), on other k-points, gave works of separation within 0.05 J/m², and within 1.4%, of our DFT code's. In 12 interfaces with elemental wires that were drawn at random, and in five on SiO2, further anneals of twice the length, from another seed, found no form over 0.05 eV lower. No conductor's thickness was tested. A real liner is often amorphous, off its formula, oxidised or mixed with the wire, and a small cell has no widely spaced misfit dislocations.", "lab_check": "This sort missed its lab check, of works of adhesion. Differences between pairs were off by 1.35 J/m², or 143% of their measured size. Ours was the weakest of the one to three interfaces that we calculated for a pair. Those are at 0 K, and their bare faces can be far more reactive than real ones, while most measurements were made hot.", "doubts": ["Some of these results are doubtful; see the notes after them."], "works": {"about": "The work of adhesion parts the two materials, and leaves a perfect face of Ru. It's also the work of separation. The last work parts the wire itself, and leaves its 16 nearest atoms in the cell on the partner, in the nearest minimum.", "work_of_adhesion_J_m2": {"r²SCAN": 2.63, "r²SCAN+rVV10": 3.36, "PBEsol": 3.21, "RPBE": 1.86}, "work_of_parting_within_the_wire_J_m2": {"r²SCAN": 5.77, "r²SCAN+rVV10": 6.57, "PBEsol": 6.11, "RPBE": 4.9}, "weaker_cut_by_the_works_of_separation_and_of_parting": {"between the materials": ["r²SCAN", "r²SCAN+rVV10", "PBEsol", "RPBE"]}}, "r²SCAN": {"surface_cells_of_wire_and_partner": [16, 13], "angle_between_their_shortest_lattice_vectors_deg": 13.9, "wire_strain_percent": 0, "partner_principal_strains_percent": [0.3, 0.3], "wire_thickness_A": 12.3, "partner_thickness_A": 8.9, "wire_atoms_in_a_full_layer": 16, "wire_atoms_added_at_the_interface": 0, "wires_outer_layers": [{"atoms": 16, "spacing_from_the_partners_first_layer_A": 1.81}], "pairs_across_the_interface": {"Ru-N": {"shortest_A": 2.0, "within_2.6_A": {"pairs_per_nm2": 23.7, "mean_A": 2.21}}, "Ru-Ti": {"shortest_A": 2.84, "within_3.67_A": {"pairs_per_nm2": 36.5, "mean_A": 3.27}}}, "layers": {"the wire's first layer": {"Ru": {"atoms": 16, "bader_charge_e": 0.27, "range_of_heights_A": 0.13}}, "the partner's first layer": {"N": {"atoms": 13, "bader_charge_e": -1.47, "range_of_heights_A": 0.33}}, "the wire's middle": {"Ru": {"atoms": 32, "bader_charge_e": -0.01}}, "the partner's middle": {"N": {"atoms": 26, "bader_charge_e": -1.79}, "Ti": {"atoms": 13, "bader_charge_e": 1.89}}}, "work_functions_of_the_bare_faces_eV": {"wire": 5.03, "partner, as strained": 6.75}, "sum_of_the_sizes_of_the_atoms_moments_muB": {"joined": 0.0, "parted between the materials": 0.0, "parted within the wire": 4.9}, "with_more_or_fewer_of_the_wires_atoms": {"about": "These are on the relaxations' mesh, with atoms taken from or given to bulk Ru. The search's slabs have only about 8 Å of the wire, with a free face, and could slide and rebuild. The defects began in the wire's first two layers, and were relaxed with the period and the second interface held, so the two can differ.", "lowest_formation_energy_found_in_the_superlattice_eV": {"vacancy": 0.79, "extra atom": 4.86}, "lowest_slab_found_by_atoms_added_eV": {"-2": 1.46, "-1": 0.45, "0": 0.0, "+1": 4.29}}}, "structure": {"about": "The superlattice's repeat, relaxed in r²SCAN, in Å. The interface is at z = 10.62, with the wire below it, and x is the wire's [2-1-10].", "cell": [[10.817, 0.0, 0.0], [-5.409, 9.368, 0.0], [0.0, 0.0, 21.232]], "atoms": ["Ru 1.249 7.453 1.209", "Ru -0.107 0.437 1.210", "Ru 2.594 0.418 1.210", "Ru 1.260 2.767 1.210", "Ru -1.460 7.455 1.213", "Ru 2.602 5.106 1.213", "Ru 8.014 0.430 1.213", "Ru -0.087 5.107 1.223", "Ru 5.294 0.414 1.223", "Ru 3.948 7.469 1.223", "Ru -1.439 2.776 1.240", "Ru -4.174 7.463 1.240", "Ru 3.951 2.751 1.240", "Ru -2.814 5.113 1.250", "Ru 6.662 2.773 1.250", "Ru 5.307 5.104 1.250", "Ru 3.949 9.019 3.343", "Ru -1.457 9.008 3.343", "Ru 1.256 4.332 3.343", "Ru -0.106 6.673 3.344", "Ru 1.251 9.016 3.344", "Ru 2.602 6.670 3.344", "Ru 8.011 1.993 3.356", "Ru -2.813 6.670 3.356", "Ru 3.957 4.327 3.356", "Ru -4.166 9.015 3.358", "Ru -0.100 1.993 3.358", "Ru 2.604 1.983 3.358", "Ru 5.297 6.667 3.360", "Ru -1.456 4.341 3.360", "Ru 5.315 1.983 3.360", "Ru 6.658 4.330 3.365", "Ru -0.100 0.422 5.498", "Ru 2.604 0.432 5.498", "Ru 1.244 2.768 5.498", "Ru -1.456 2.763 5.500", "Ru -4.154 7.455 5.500", "Ru 3.948 2.772 5.500", "Ru 6.650 2.774 5.511", "Ru 5.314 5.115 5.511", "Ru -2.808 5.102 5.511", "Ru 1.249 7.453 5.511", "Ru 8.007 0.425 5.514", "Ru -1.452 7.452 5.514", "Ru 2.601 5.114 5.514", "Ru 3.957 7.455 5.520", "Ru -0.103 5.106 5.520", "Ru 5.301 0.429 5.520", "Ru -4.152 9.015 7.611", "Ru -0.106 1.981 7.611", "Ru 2.596 1.994 7.611", "Ru 3.953 9.022 7.621", "Ru -1.462 9.010 7.621", "Ru 1.256 4.326 7.621", "Ru 7.984 1.999 7.638", "Ru -2.804 6.644 7.638", "Ru 3.976 4.347 7.638", "Ru -0.091 6.668 7.651", "Ru 1.239 9.005 7.651", "Ru 2.599 6.685 7.651", "Ru 5.314 6.667 7.654", "Ru -1.464 4.325 7.654", "Ru 5.306 1.999 7.654", "Ru 6.658 4.330 7.683", "Ru -0.072 0.377 9.662", "Ru 2.629 0.479 9.662", "Ru 1.190 2.767 9.662", "Ru 7.998 0.376 9.688", "Ru -1.499 2.665 9.688", "Ru -4.048 7.467 9.688", "Ru -1.406 7.468 9.688", "Ru 3.885 2.858 9.688", "Ru 2.563 5.146 9.688", "Ru 3.989 7.447 9.707", "Ru -0.126 5.083 9.707", "Ru 5.292 0.461 9.707", "Ru 1.249 7.453 9.739", "Ru 6.583 2.723 9.795", "Ru 5.303 5.199 9.795", "Ru -2.730 5.069 9.795", "N 6.658 4.330 11.300", "N -0.390 7.939 11.468", "N 1.647 5.790 11.468", "N 2.490 8.629 11.468", "N -1.240 5.086 11.480", "N 4.543 6.481 11.480", "N 5.852 1.424 11.480", "N -3.349 7.243 11.582", "N 3.729 3.576 11.582", "N 8.775 2.171 11.582", "N 0.864 2.911 11.633", "N 2.917 0.689 11.633", "N 10.784 0.022 11.633", "Ti 6.203 6.021 12.493", "Ti 8.349 3.878 12.493", "Ti 5.421 3.091 12.493", "Ti -0.394 1.716 12.511", "Ti -3.778 8.898 12.511", "Ti 2.511 2.376 12.511", "Ti -1.673 6.772 12.531", "Ti 3.299 5.263 12.531", "Ti 7.529 0.955 12.531", "Ti 0.420 4.600 12.549", "Ti 4.134 8.162 12.549", "Ti 4.601 0.229 12.549", "Ti 1.249 7.453 12.577", "N -2.916 5.524 13.806", "N 5.002 4.810 13.806", "N 7.070 2.656 13.806", "N -0.004 6.253 13.829", "N 2.915 6.967 13.829", "N 0.837 9.138 13.829", "N -0.841 3.374 13.846", "N 4.171 1.934 13.846", "N 5.826 7.682 13.846", "N 2.073 4.094 13.856", "N -2.071 8.419 13.856", "N 9.154 0.477 13.856", "N 1.249 1.207 13.898", "Ti 6.658 4.330 15.002", "Ti 8.728 2.165 15.038", "Ti -1.231 5.058 15.038", "Ti -3.320 7.206 15.038", "Ti 3.747 3.619 15.038", "Ti 4.563 6.502 15.038", "Ti 5.824 1.430 15.038", "Ti 1.670 5.796 15.043", "Ti -0.396 7.916 15.043", "Ti 2.473 8.646 15.043", "Ti 5.407 9.366 15.074", "Ti 0.827 2.895 15.074", "Ti 2.921 0.729 15.074", "N 8.325 3.848 16.211", "N 5.407 3.127 16.211", "N 6.241 6.015 16.211", "N 3.323 5.289 16.240", "N -1.662 6.739 16.240", "N 7.495 0.963 16.240", "N 0.415 4.573 16.255", "N 4.580 0.247 16.255", "N 4.160 8.171 16.255", "N 1.249 7.453 16.265", "N -0.403 1.687 16.284", "N -3.748 8.905 16.284", "N 2.490 2.399 16.284", "Ti -0.006 6.266 17.526", "Ti 0.849 9.133 17.526", "Ti 2.904 6.960 17.526", "Ti 9.142 0.447 17.533", "Ti 2.053 4.120 17.533", "Ti -2.039 8.423 17.533", "Ti 7.047 2.635 17.568", "Ti -2.886 5.515 17.568", "Ti 4.995 4.840 17.568", "Ti -0.863 3.334 17.613", "Ti 5.872 7.684 17.613", "Ti 4.146 1.973 17.613", "Ti 1.249 1.207 17.658", "N 6.658 4.330 18.434", "N 8.687 2.130 18.496", "N -3.269 7.188 18.496", "N 3.737 3.673 18.496", "N -1.236 5.042 18.498", "N 5.812 1.442 18.498", "N 4.580 6.506 18.498", "N -0.401 7.940 18.646", "N 1.652 5.780 18.646", "N 2.496 8.638 18.646", "N 5.360 9.345 18.653", "N 0.832 2.946 18.653", "N 2.963 0.699 18.653", "Ru -1.457 8.971 20.306", "Ru 1.287 4.350 20.306", "Ru 3.917 9.037 20.306", "Ru -4.254 8.991 20.371", "Ru -0.076 2.082 20.371", "Ru 2.669 1.918 20.371", "Ru -0.116 6.714 20.393", "Ru 1.291 9.004 20.393", "Ru 2.571 6.641 20.393", "Ru -1.445 4.423 20.412", "Ru 5.381 1.933 20.412", "Ru 5.220 6.634 20.412", "Ru -2.897 6.708 20.424", "Ru 3.967 4.235 20.424", "Ru 8.085 2.048 20.424", "Ru 6.658 4.330 20.426"]}, "notes_on_the_results": {"doubts": ["For the cell that is parted in the wire our DFT code warned of lost_moment (in PBEsol and RPBE)."]}, "run_times": ["search for the interface's forms with the learned potentials PET-MAD-XS and PET-MAD, 2 runs (155 atoms): 1,045 to 1,069 s each on 16 vCPUs (AMD EPYC).", "r²SCAN relaxation of a bulk crystal, in our DFT code, 2 runs (2 to 8 atoms): 11 to 13 s each on 8 vCPUs (AMD EPYC).", "r²SCAN relaxation, in our DFT code, 26 runs (153 to 188 atoms): 12 to 45 s each on one H200.", "anneals by molecular dynamics, and relaxations with a learned potential, and not DFT, 3 runs (153 to 155 atoms): 498 to 500 s each on one shared H100.", "r²SCAN relaxation, in our DFT code (153 atoms): 21 s on one H100.", "r²SCAN single point, in our DFT code, 7 runs (155 to 187 atoms): 9 to 99 s each on one H200.", "search for the second interface's translation with the learned potential PET-MAD (187 atoms): 76 s on 8 vCPUs (AMD EPYC).", "search for vacancies and extra atoms with the learned potential PET-MAD (187 atoms): 197 s on 16 vCPUs (AMD EPYC).", "r²SCAN+rVV10 relaxation of a bulk crystal, in our DFT code (2 atoms): 11 s on 8 vCPUs (AMD EPYC).", "r²SCAN+rVV10 single point, in our DFT code, 3 runs (187 atoms): 60 to 63 s each on one H200.", "PBEsol relaxation of a bulk crystal, in our DFT code (2 atoms): 10 s on 8 vCPUs (AMD EPYC).", "PBEsol single point, in our DFT code, 3 runs (187 atoms): 33 to 38 s each on one H200.", "RPBE relaxation of a bulk crystal, in our DFT code (2 atoms): 13 s on 8 vCPUs (AMD EPYC).", "RPBE single point, in our DFT code, 3 runs (187 atoms): 37 to 88 s each on one H200."]}